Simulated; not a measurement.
{"formula": "MgV2O6", "space_group": "C2/c", "property": "Bader charges", "method": {"name": "r²SCAN, with Bader's analysis of the density", "program": "our DFT code", "known_error": "In our tests on over 100 crystals, our DFT code's and VASP's mean charges of an element differed by 0.01 e in the median, and by about 0.3 e at most, in perchlorates, where our DFT code's match a calculation with all the electrons."}, "notes": ["Sites are numbered by element in the order of the structure's list, and are given only where an element's atoms differ by 0.05 e or more.", "A Bader charge is not an oxidation state: in a salt it's usually smaller, and in an alloy it also counts how the atoms share the space.", "Our own script averages the atoms' charges, and gives any maximum of the density on a bond between two like atoms of a non-metal or metalloid to those atoms.", "The remaining notes are on the crystal's structure and ground state.", "In our tests on thirteen oxides of pentavalent V, the gap in r²SCAN was from 13% narrower than the measured one to 30% wider, and more often wider."], "structure": {"cell": {"a": 10.004, "b": 8.972, "c": 5.789, "beta": 110.86}, "sites": [["Mg", "4e", 0, 0.0859, 0.25], ["V", "8f", 0.2037, 0.4102, 0.2461], ["O", "8f", 0.117, 0.0781, 0.6381], ["O", "8f", 0.1387, 0.4915, 0.9492], ["O", "8f", 0.1484, 0.2371, 0.2272]], "relaxed_in": "r²SCAN", "starting_structure": "a guess, made by putting other elements into another crystal's structure, and relaxing or resizing it with learned potentials"}, "values": {"mean_charges_e": {"Mg": 1.78, "V": 2.3, "O": -1.06}, "charges_of_unlike_sites_e": {"O1": -1.13, "O2": -1.04, "O3": -1.02}, "mean_basin_volumes_Å3": {"Mg": 4.8, "V": 7.4, "O": 16.6}}, "ground_state": {"method": "r²SCAN", "program": "our DFT code", "energy_above_hull_meV_per_atom": 0, "magnetic_order": "none"}, "run_times": {"this_property": ["Our DFT code, r²SCAN single point with Bader charges (18 atoms, 168 k-points): 9 s on 16 vCPUs (AMD EPYC)."]}}